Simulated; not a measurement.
{"series": "Paramagnetic defects on a site of O in bixbyite In₂O₃, at the charge +1", "what_changes": "what is there (a small v is a vacancy)", "about": "These values are gathered from the members' own records, and the series may have further members that aren't given here. A pair of members is compared in the methods that have both. The methods disagree on it if two put it in opposite orders, each by more than any stated margin, and it's otherwise too close to tell if one is within that margin. Signs are counted likewise. A percentage is null where the mean size is within the margin. Agreement between methods doesn't show that they're right.", "quantities": [{"quantity": "the principal hyperfine coupling of ¹¹⁵In, for the shell and along the axis where it's largest in HSE06, in MHz", "methods_and_checks": ["These are calculated by DFT in VASP, in HSE06, a dielectric-dependent PBE0, r²SCAN and PBEsol, all at HSE06's static structure, with no spin–orbit coupling. Even in the hybrids, a small isotropic part can be off by tens of per cent or more for that reason, as each record's tests on radicals show. Each cell has one k-point. For the same spin density a coupling goes as 1/S. Against measured couplings, HSE06's median error in size was 7% for nuclei other than transition-metal guests' own, which passed our check, and 39% for those, which missed it: d³ and d⁵ ions were too small, and the d⁷ and d⁸ ions of Co, Ni and Cu too large."], "members": [{"member": "S_O, S = 1/2", "note": "never the lowest charge", "HSE06": -108.0, "DD-PBE0": -104.0, "r²SCAN": -94.0, "PBEsol": -44.2}, {"member": "Se_O, S = 1/2", "note": "never the lowest charge", "HSE06": 67.3, "DD-PBE0": 68.0, "r²SCAN": 62.0, "PBEsol": 133.0}, {"member": "Te_O, S = 1/2", "note": "never the lowest charge", "HSE06": 607.0, "DD-PBE0": 604.0, "r²SCAN": 612.0, "PBEsol": 671.0}, {"member": "v_O, S = 1/2", "note": "its spin is spread widely", "HSE06": 857.0, "DD-PBE0": 840.0, "r²SCAN": 796.0, "PBEsol": 578.0}], "agreement": {"margin": 1.0, "all methods": {"on_each_member's_sign": {"agree": 4, "disagree": 0}, "on_each_pair's_order": {"agree": 5, "disagree": 1}}, "DD-PBE0 against HSE06": {"on_each_member's_sign": {"agree": 4, "disagree": 0}, "on_each_pair's_order": {"agree": 6, "disagree": 0}, "mean_difference": -3.82, "mean_absolute_difference_as_percent_of_the_mean_size": 1.5, "mean_absolute_difference_in_changes_between_members_as_percent_of_their_mean_size": 1.9}, "r²SCAN against HSE06": {"on_each_member's_sign": {"agree": 4, "disagree": 0}, "on_each_pair's_order": {"agree": 6, "disagree": 0}, "mean_difference": -11.8, "mean_absolute_difference_as_percent_of_the_mean_size": 5.2, "mean_absolute_difference_in_changes_between_members_as_percent_of_their_mean_size": 6.9}, "PBEsol against HSE06": {"on_each_member's_sign": {"agree": 4, "disagree": 0}, "on_each_pair's_order": {"agree": 5, "disagree": 1}, "mean_difference": -21.4, "mean_absolute_difference_as_percent_of_the_mean_size": 28.8, "mean_absolute_difference_in_changes_between_members_as_percent_of_their_mean_size": 30.1}}}, {"quantity": "the principal hyperfine coupling of ¹⁷O, for the shell and along the axis where it's largest in HSE06, in MHz", "methods_and_checks": ["These are calculated by DFT in VASP, in HSE06, a dielectric-dependent PBE0, r²SCAN and PBEsol, all at HSE06's static structure, with no spin–orbit coupling. Even in the hybrids, a small isotropic part can be off by tens of per cent or more for that reason, as each record's tests on radicals show. Each cell has one k-point. For the same spin density a coupling goes as 1/S. Against measured couplings, HSE06's median error in size was 7% for nuclei other than transition-metal guests' own, which passed our check, and 39% for those, which missed it: d³ and d⁵ ions were too small, and the d⁷ and d⁸ ions of Co, Ni and Cu too large."], "members": [{"member": "S_O, S = 1/2", "note": "never the lowest charge", "HSE06": -224.0, "DD-PBE0": -221.0, "r²SCAN": -229.0, "PBEsol": -173.0}, {"member": "Se_O, S = 1/2", "note": "never the lowest charge", "HSE06": -229.0, "DD-PBE0": -226.0, "r²SCAN": -234.0, "PBEsol": -181.0}, {"member": "Te_O, S = 1/2", "note": "never the lowest charge", "HSE06": -238.0, "DD-PBE0": -236.0, "r²SCAN": -235.0, "PBEsol": -176.0}, {"member": "v_O, S = 1/2", "note": "its spin is spread widely", "HSE06": -83.7, "DD-PBE0": -83.2, "r²SCAN": -73.3, "PBEsol": -56.3}], "agreement": {"margin": 1.0, "all methods": {"on_each_member's_sign": {"agree": 4, "disagree": 0}, "on_each_pair's_order": {"agree": 5, "disagree": 1}}, "DD-PBE0 against HSE06": {"on_each_member's_sign": {"agree": 4, "disagree": 0}, "on_each_pair's_order": {"agree": 6, "disagree": 0}, "mean_difference": 2.12, "mean_absolute_difference_as_percent_of_the_mean_size": 1.1, "mean_absolute_difference_in_changes_between_members_as_percent_of_their_mean_size": 1.8}, "r²SCAN against HSE06": {"on_each_member's_sign": {"agree": 4, "disagree": 0}, "on_each_pair's_order": {"agree": 5, "disagree": 0, "too_close_to_tell": 1}, "mean_difference": 0.85, "mean_absolute_difference_as_percent_of_the_mean_size": 3.0, "mean_absolute_difference_in_changes_between_members_as_percent_of_their_mean_size": 11.6}, "PBEsol against HSE06": {"on_each_member's_sign": {"agree": 4, "disagree": 0}, "on_each_pair's_order": {"agree": 5, "disagree": 1}, "mean_difference": 47.1, "mean_absolute_difference_as_percent_of_the_mean_size": 24.3, "mean_absolute_difference_in_changes_between_members_as_percent_of_their_mean_size": 22.8}}}]}